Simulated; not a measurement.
{"material": "Pmn2₁ AgCd₂GaS₄(010) on P-3m1 SrMg₂As₂(10-11)", "family": "junctions of semiconductors and insulators", "design": {"substrate": "SrMg2As2", "film": "AgCd2GaS4", "fit": 1}, "method": "One abrupt interface between two stoichiometric slabs in vacuum, at 0 K, with the film strained to the substrate. Indices are on the axes of each space group's standard setting. Each crystal was relaxed beforehand in r²SCAN+rVV10 in VASP. The learned potential PET-MAD ranked its faces and endings, and with D3 chose the arrangement, and but for magnetic metals and some other magnets set the film's thinning and inner displacements and each slab's far face, which DFT holds as they are. r²SCAN+rVV10 in our DFT code (PAW, 480 eV, dipole correction) relaxed up to 6 Å on each side of the interface, and the same atoms of each slab alone, for up to three pairs of endings. The values are those of the pair with the highest work of separation less the cost of its two cuts, which is the potential's less what the bare slabs gain in DFT. Band edges are those of the unstrained bulk crystals in HSE06, plus any spin–orbit shift from r²SCAN in VASP, lined up by the atoms' potentials in each slab's middle, and followed to the interface along any field there.", "check_against_measurements": {"summary": "The valence offsets were compared with published measurements on 103 pairs, whatever face was measured, and the conduction offsets on 40, many of them derived from measured gaps. They were 0.91 and 0.93 eV off (root mean square). Half of the valence offsets were within 0.38 eV, but 19 missed by over 1 eV, and the worst by 3.9 eV. Sorted afterwards, those with a face that is said to be made neutral by a partly filled plane, or with a warning of a field, did no better than predicting no change, and those with a gap of over 6 eV were about 1.2 eV off. The work and the dipole are unchecked. About a fifth of the library was added after this comparison: most of its magnets, ordered alloys and semimetals, every crystal of over 24 atoms, and those with Pr, Nd or a noble gas.", "properties": {"valence offset": {"bar": "missed, with a mean error in a change of 0.92 eV, against a bar of 0.35 and 1.76 for predicting no change", "least_change_taken_as_resolved": "0.95 eV"}, "conduction offset": {"bar": "missed, with a mean error in a change of 0.70 eV, against a bar of 0.35 and 1.42 for predicting no change", "least_change_taken_as_resolved": "0.95 eV"}}}, "warnings": ["Nothing tests how far the two crystals would react in time, or whether this interface could be grown. Other faces, endings or oxygen contents can give very different values."], "substrate": {"formula": "SrMg2As2", "space_group": "P-3m1", "lattice_lengths_A": [4.402, 4.402, 7.389], "face": "(10-11)", "cells_in_the_ending": 1, "outer_planes_before_relaxing": "Mg, SrAs at 0.9 Å, As at 1.2 Å, Mg at 2.0 Å", "on_the_relaxed_bare_face": "each element's outermost atom lies at a depth of 0.0 Å for Mg, 0.4 Å for As and 0.7 Å for Sr", "hse06_gap_eV": 1.86, "r2scan_rvv10_gap_without_spin_orbit_coupling_eV": 1.7, "spin_orbit_coupling_included": true, "bare_ionisation_energy_eV": 4.02, "bare_electron_affinity_eV": 2.16}, "film": {"formula": "AgCd2GaS4", "space_group": "Pmn2_1", "lattice_lengths_A": [8.135, 6.902, 6.609], "face": "(010)", "cells_in_the_ending": 1, "outer_planes_before_relaxing": "Cd₂S₂, AgGaS₂ at 1.1 Å", "on_the_relaxed_bare_face": "each element's outermost atom lies at a depth of 0.0 Å for S, 0.8 Å for Cd, 1.0 Å for Ga and 1.1 Å for Ag", "note": "The lattice lengths are the unstrained crystal's, and the bare levels the strained film's.", "hse06_gap_eV": 2.23, "r2scan_rvv10_gap_without_spin_orbit_coupling_eV": 1.56, "spin_orbit_coupling_included": true, "bare_ionisation_energy_eV": 6.61, "bare_electron_affinity_eV": 4.38}, "fit": "2 cells of AgCd₂GaS₄(010) on 3 of SrMg₂As₂(10-11), with [10-1] along [1-10-1], in 109.8 Å² and 218 atoms; the film is strained by +2.2% and −0.1% in the plane and −1.2% along its normal", "values": {"valence_offset_eV": -0.89, "conduction_offset_eV": -0.53, "work_of_separation_J_per_m2": 0.7, "shortest_distance_across_A": 2.53, "interface_dipole_eV": 1.69, "alignment": "staggered (type II), with the lower conduction edge in AgCd₂GaS₄ and the higher valence edge in SrMg₂As₂"}, "standard_errors": {}, "definitions": {"valence_offset_eV": "The film's valence edge less the substrate's.", "conduction_offset_eV": "The film's conduction edge less the substrate's.", "work_of_separation_J_per_m2": "The energy to part the interface into two relaxed slabs, with the film still strained.", "shortest_distance_across_A": "The shortest distance between an atom of the substrate and one of the film.", "interface_dipole_eV": "How far joining raises the film's levels against the substrate's, from where a common vacuum level puts them."}, "search": ["the learned potential PET-MAD, with D3's dispersion, relaxed 32 placings, and has a work of separation of 0.73 J/m² for this one", "SrMg₂As₂ ends, before relaxing and in one cell of its face, in Mg, SrAs at 0.9 Å, As at 1.2 Å, Mg at 2.0 Å", "AgCd₂GaS₄ ends, before relaxing and in one cell of its face, in Cd₂S₂, AgGaS₂ at 1.1 Å"], "other_endings": [], "bonding": "shortest distance across 2.53 Å (S–Mg, the film's atom first); contacts within 1.17 times their covalent radii and 0.7 Å of both atoms' shortest: S–Mg 1.8 per nm² at 2.53–2.55 Å, Cd–As 3.6 per nm² at 2.73–2.81 Å, S–Sr 2.7 per nm² at 2.97–3.22 Å, Cd–Mg 1.8 per nm² at 3.03–3.04 Å", "structure": {"cell_A": [[-6.603, -8.314, 0.0], [6.603, -8.314, 0.0], [0.0, 0.0, 60.48]], "symbols": "Mg As Sr As Mg Mg As Sr As Mg Mg As Sr As Mg Mg As Sr As Mg Mg As Sr As Mg Mg As Sr As Mg Mg As Sr As Mg Mg As Sr As Mg Mg As Sr As Mg Mg As Sr As Mg Mg As Sr As Mg Mg As Sr As Mg Mg As Sr As Mg Mg As Sr As Mg Mg As Sr As Mg Mg As Sr As Mg Mg As Sr As Mg Mg As Sr As Mg Cd Cd S S S Ga Ag S S Ag Ga S S S Cd Cd Cd Cd S S S Ga Ag S S Ag Ga S S S Cd Cd Cd Cd S S S Ga Ag S S Ag Ga S S S Cd Cd Cd Cd S S S Ga Ag S S Ag Ga S S S Cd Cd Cd Cd S S S Ga Ag S S Ag Ga S S S Cd Cd Cd Cd S S S Ga Ag S S Ag Ga S S S Cd Cd Cd Cd S S S Ga Ag S S Ag Ga S S S Cd Cd Cd Cd S S S Ga Ag S S Ag Ga S S S Cd Cd", "substrate_atoms": 90, "positions_from_the_learned_potential_A": [[-0.0, -4.02, 7.6], [4.4, -11.03, 8.01], [-0.0, -0.38, 8.28], [-0.0, -6.45, 8.51], [-2.2, -5.21, 9.35], [4.4, -10.62, 10.66], [-0.0, -0.98, 11.41], [-0.0, -6.99, 11.68], [-2.2, -4.69, 11.95], [0.0, -3.39, 12.67], [-0.0, -0.53, 14.06], [0.0, -7.55, 14.82], [-2.2, -5.24, 15.06], [-0.0, -2.94, 15.3], [4.4, -9.95, 16.06], [-0.0, -7.1, 17.45], [-2.2, -5.8, 18.21], [-0.0, -3.5, 18.45], [4.4, -9.5, 18.69], [-2.2, -8.21, 19.45], [-2.2, -5.35, 20.83], [-0.02, -4.05, 21.58], [4.41, -10.03, 21.83], [-2.2, -7.78, 22.04], [-0.05, -6.47, 22.81], [0.04, -3.57, 24.2], [4.44, -10.52, 25.08], [-2.33, -8.3, 25.26], [-0.1, -5.98, 25.42], [-2.28, -4.63, 26.1], [-2.2, -12.34, 7.6], [-4.4, -11.03, 8.01], [-2.2, -8.7, 8.28], [4.4, -6.45, 8.51], [2.2, -5.21, 9.35], [-4.4, -10.62, 10.66], [-2.2, -9.3, 11.41], [4.4, -6.99, 11.68], [2.2, -4.69, 11.95], [-2.2, -11.7, 12.67], [-2.2, -8.85, 14.06], [4.4, -7.55, 14.82], [2.2, -5.24, 15.06], [-2.2, -11.25, 15.3], [-4.4, -9.95, 16.06], [4.4, -7.1, 17.45], [2.2, -5.8, 18.21], [-2.2, -11.81, 18.45], [-4.4, -9.5, 18.69], [2.2, -8.21, 19.45], [2.2, -5.35, 20.83], [-2.18, -12.41, 21.57], [-4.38, -10.11, 21.83], [2.19, -7.77, 22.13], [4.42, -6.5, 22.83], [-2.22, -11.97, 24.19], [-4.35, -10.73, 24.91], [2.14, -8.31, 25.41], [4.45, -6.05, 25.49], [2.17, -4.76, 26.2], [2.2, -12.34, 7.6], [-0.0, -11.03, 8.01], [2.2, -8.7, 8.28], [-4.4, -6.45, 8.51], [-0.0, -13.53, 9.35], [-0.0, -10.62, 10.66], [2.2, -9.3, 11.41], [-4.4, -6.99, 11.68], [-0.0, -13.0, 11.95], [2.2, -11.7, 12.67], [2.2, -8.85, 14.06], [-4.4, -7.55, 14.82], [-0.0, -13.56, 15.06], [2.2, -11.25, 15.3], [0.0, -9.95, 16.06], [-4.4, -7.1, 17.45], [0.0, -14.12, 18.21], [2.2, -11.81, 18.45], [-0.0, -9.5, 18.69], [0.0, -16.52, 19.45], [-0.0, -13.67, 20.83], [2.2, -12.3, 21.56], [-0.03, -10.06, 21.84], [0.02, -16.09, 22.07], [-4.37, -6.44, 22.7], [2.2, -11.86, 24.18], [-0.11, -10.66, 25.07], [-6.4, -8.33, 25.24], [-4.29, -5.97, 25.21], [0.21, -13.16, 26.1], [2.44, -9.87, 52.14], [-4.16, -5.66, 52.15], [4.74, -10.0, 52.87], [-1.86, -5.51, 52.88], [1.05, -11.92, 51.9], [-1.27, -11.91, 51.84], [-1.35, -7.75, 51.74], [1.26, -7.76, 51.48], [-1.99, -3.61, 49.62], [2.06, -11.92, 49.53], [2.03, -7.76, 49.32], [4.3, -7.76, 49.3], [1.28, -9.69, 48.38], [1.28, -14.15, 48.38], [-1.26, -9.86, 48.35], [-1.26, -13.98, 48.35], [2.04, -9.82, 45.95], [2.04, -14.01, 45.95], [4.58, -9.99, 45.92], [-2.02, -5.53, 45.93], [1.0, -11.92, 44.98], [-1.27, -11.92, 44.94], [-1.28, -7.76, 44.85], [1.27, -7.76, 44.69], [-2.04, -3.61, 42.79], [2.02, -11.92, 42.63], [2.03, -7.76, 42.55], [4.31, -7.76, 42.5], [1.28, -9.69, 41.56], [1.28, -14.15, 41.56], [-1.26, -9.86, 41.53], [-1.26, -13.98, 41.54], [2.04, -9.82, 39.13], [2.04, -14.01, 39.13], [4.58, -9.99, 39.1], [-2.02, -5.53, 39.11], [1.0, -11.92, 38.16], [-1.27, -11.92, 38.12], [-1.28, -7.76, 38.04], [1.27, -7.76, 37.88], [-2.04, -3.61, 35.97], [2.02, -11.92, 35.81], [2.03, -7.76, 35.73], [4.31, -7.76, 35.69], [1.28, -9.69, 34.74], [1.28, -14.15, 34.75], [-1.26, -9.86, 34.71], [-1.26, -13.98, 34.72], [2.1, -9.83, 32.38], [2.11, -13.93, 32.36], [4.61, -10.08, 32.26], [-1.95, -5.61, 32.22], [1.03, -11.88, 31.4], [-1.25, -11.89, 31.3], [-1.41, -7.81, 30.79], [1.14, -7.76, 31.31], [-1.93, -3.92, 28.97], [2.14, -11.82, 29.06], [2.2, -7.79, 29.34], [4.43, -8.05, 29.28], [1.58, -9.53, 28.05], [0.84, -13.92, 28.42], [-0.81, -10.22, 27.71], [-1.76, -14.18, 28.19], [-4.16, -9.87, 52.14], [2.44, -5.66, 52.15], [-1.86, -10.0, 52.87], [-1.86, -13.83, 52.88], [1.05, -3.61, 51.9], [-1.27, -3.6, 51.84], [5.25, -7.75, 51.74], [-5.35, -7.76, 51.48], [-1.99, -11.92, 49.62], [2.06, -3.61, 49.53], [-4.58, -7.76, 49.32], [-2.3, -7.76, 49.3], [-5.32, -9.69, 48.38], [1.28, -5.84, 48.38], [5.34, -9.86, 48.35], [-1.26, -5.67, 48.35], [-4.56, -9.82, 45.95], [2.04, -5.7, 45.95], [-2.02, -9.99, 45.92], [-2.02, -13.85, 45.93], [1.0, -3.61, 44.98], [-1.27, -3.61, 44.94], [5.33, -7.76, 44.85], [-5.34, -7.76, 44.69], [-2.04, -11.92, 42.79], [2.02, -3.6, 42.63], [-4.58, -7.76, 42.55], [-2.3, -7.76, 42.5], [-5.32, -9.69, 41.56], [1.28, -5.84, 41.56], [5.34, -9.86, 41.53], [-1.26, -5.67, 41.54], [-4.56, -9.82, 39.13], [2.04, -5.7, 39.13], [-2.02, -9.99, 39.1], [-2.02, -13.85, 39.11], [1.0, -3.61, 38.16], [-1.27, -3.61, 38.12], [5.33, -7.76, 38.04], [-5.34, -7.76, 37.88], [-2.04, -11.92, 35.97], [2.02, -3.6, 35.81], [-4.58, -7.76, 35.73], [-2.3, -7.76, 35.69], [-5.32, -9.69, 34.74], [1.28, -5.84, 34.75], [5.34, -9.86, 34.71], [-1.26, -5.67, 34.72], [-4.5, -9.85, 32.37], [2.05, -5.64, 32.34], [-1.97, -9.95, 32.26], [-2.01, -13.82, 32.27], [1.01, -3.57, 31.35], [-1.26, -3.68, 31.23], [5.64, -7.77, 31.53], [-5.08, -7.74, 31.15], [-2.08, -11.82, 29.15], [2.04, -2.93, 29.08], [-4.78, -7.62, 28.89], [-2.4, -8.01, 28.42], [-5.69, -9.4, 27.89], [1.75, -5.69, 28.53], [4.95, -9.99, 27.71], [-0.69, -6.14, 28.19]], "relaxed_positions_A": [[-0.0, -4.02, 7.6], [4.4, -11.03, 8.01], [-0.0, -0.38, 8.28], [-0.0, -6.45, 8.51], [-2.2, -5.21, 9.35], [4.4, -10.62, 10.66], [-0.0, -0.98, 11.41], [-0.0, -6.99, 11.68], [-2.2, -4.69, 11.95], [0.0, -3.39, 12.67], [0.0, -0.53, 14.06], [0.0, -7.55, 14.82], [-2.2, -5.24, 15.06], [0.0, -2.94, 15.3], [4.4, -9.95, 16.06], [0.0, -7.1, 17.45], [-2.2, -5.8, 18.21], [0.0, -3.5, 18.45], [4.4, -9.5, 18.69], [-2.2, -8.21, 19.45], [-2.2, -5.35, 20.83], [-0.02, -4.06, 21.59], [4.41, -10.03, 21.83], [-2.2, -7.78, 22.05], [-0.05, -6.47, 22.81], [0.04, -3.57, 24.21], [4.43, -10.53, 25.09], [-2.33, -8.31, 25.24], [-0.1, -5.98, 25.43], [-2.29, -4.65, 26.04], [-2.2, -12.34, 7.6], [-4.4, -11.03, 8.01], [-2.2, -8.7, 8.28], [4.4, -6.45, 8.51], [2.2, -5.21, 9.35], [-4.4, -10.62, 10.66], [-2.2, -9.3, 11.41], [4.4, -6.99, 11.68], [2.2, -4.69, 11.95], [-2.2, -11.7, 12.67], [-2.2, -8.85, 14.06], [4.4, -7.55, 14.82], [2.2, -5.24, 15.06], [-2.2, -11.25, 15.3], [-4.4, -9.95, 16.06], [4.4, -7.1, 17.45], [2.2, -5.8, 18.21], [-2.2, -11.81, 18.45], [-4.4, -9.5, 18.69], [2.2, -8.21, 19.45], [2.2, -5.35, 20.83], [-2.18, -12.41, 21.58], [-4.39, -10.1, 21.84], [2.19, -7.76, 22.14], [4.42, -6.49, 22.83], [-2.23, -11.97, 24.2], [-4.36, -10.73, 24.92], [2.14, -8.31, 25.42], [4.45, -6.04, 25.51], [2.17, -4.74, 26.22], [2.2, -12.34, 7.6], [-0.0, -11.03, 8.01], [2.2, -8.7, 8.28], [-4.4, -6.45, 8.51], [-0.0, -13.53, 9.35], [-0.0, -10.62, 10.66], [2.2, -9.3, 11.41], [-4.4, -6.99, 11.68], [-0.0, -13.0, 11.95], [2.2, -11.7, 12.67], [2.2, -8.85, 14.06], [-4.4, -7.55, 14.82], [0.0, -13.56, 15.06], [2.2, -11.25, 15.3], [0.0, -9.95, 16.06], [-4.4, -7.1, 17.45], [0.0, -14.12, 18.21], [2.2, -11.81, 18.45], [0.0, -9.5, 18.69], [0.0, -16.52, 19.45], [0.0, -13.67, 20.83], [2.2, -12.3, 21.56], [-0.03, -10.06, 21.84], [0.01, -16.08, 22.07], [-4.38, -6.44, 22.71], [2.19, -11.87, 24.18], [-0.11, -10.67, 25.08], [-6.42, -8.33, 25.23], [-4.31, -5.98, 25.22], [0.2, -13.15, 26.12], [2.46, -9.86, 52.16], [-4.14, -5.65, 52.17], [4.76, -9.98, 52.89], [-1.84, -5.5, 52.9], [1.07, -11.91, 51.92], [-1.25, -11.9, 51.86], [-1.33, -7.74, 51.76], [1.28, -7.75, 51.5], [-1.97, -3.59, 49.64], [2.08, -11.91, 49.55], [2.05, -7.75, 49.35], [4.33, -7.75, 49.32], [1.3, -9.67, 48.4], [1.31, -14.14, 48.4], [-1.24, -9.85, 48.37], [-1.24, -13.97, 48.37], [2.06, -9.81, 45.97], [2.06, -14.0, 45.97], [4.6, -9.98, 45.94], [-2.0, -5.52, 45.95], [1.03, -11.91, 45.0], [-1.25, -11.91, 44.96], [-1.26, -7.75, 44.87], [1.29, -7.75, 44.71], [-2.02, -3.59, 42.81], [2.04, -11.9, 42.65], [2.05, -7.75, 42.57], [4.33, -7.75, 42.52], [1.3, -9.67, 41.58], [1.31, -14.14, 41.58], [-1.24, -9.85, 41.55], [-1.24, -13.97, 41.56], [2.06, -9.81, 39.15], [2.06, -14.0, 39.15], [4.6, -9.98, 39.12], [-2.0, -5.52, 39.13], [1.03, -11.91, 38.18], [-1.25, -11.91, 38.14], [-1.26, -7.75, 38.06], [1.29, -7.75, 37.9], [-2.02, -3.59, 35.99], [2.04, -11.9, 35.83], [2.05, -7.75, 35.75], [4.33, -7.75, 35.71], [1.3, -9.67, 34.76], [1.31, -14.14, 34.77], [-1.24, -9.85, 34.73], [-1.24, -13.97, 34.74], [2.1, -9.83, 32.38], [2.13, -13.93, 32.36], [4.62, -10.06, 32.29], [-1.94, -5.6, 32.26], [1.04, -11.88, 31.41], [-1.24, -11.89, 31.32], [-1.41, -7.8, 30.81], [1.13, -7.77, 31.32], [-1.93, -3.91, 29.04], [2.14, -11.81, 29.04], [2.19, -7.78, 29.34], [4.42, -8.07, 29.28], [1.56, -9.51, 28.07], [0.84, -13.92, 28.44], [-0.83, -10.21, 27.7], [-1.75, -14.19, 28.2], [-4.14, -9.86, 52.16], [2.46, -5.65, 52.17], [-1.84, -9.98, 52.89], [-1.84, -13.81, 52.9], [1.07, -3.59, 51.92], [-1.25, -3.59, 51.86], [5.27, -7.74, 51.76], [-5.32, -7.75, 51.5], [-1.97, -11.91, 49.64], [2.08, -3.59, 49.55], [-4.56, -7.75, 49.35], [-2.28, -7.75, 49.32], [-5.3, -9.67, 48.4], [1.31, -5.82, 48.4], [5.36, -9.85, 48.37], [-1.24, -5.65, 48.37], [-4.54, -9.81, 45.97], [2.06, -5.69, 45.97], [-2.0, -9.98, 45.94], [-2.0, -13.83, 45.95], [1.03, -3.59, 45.0], [-1.25, -3.59, 44.96], [5.35, -7.75, 44.87], [-5.32, -7.75, 44.71], [-2.02, -11.91, 42.81], [2.04, -3.59, 42.65], [-4.55, -7.75, 42.57], [-2.28, -7.75, 42.52], [-5.3, -9.67, 41.58], [1.31, -5.82, 41.58], [5.36, -9.85, 41.55], [-1.24, -5.65, 41.56], [-4.54, -9.81, 39.15], [2.06, -5.69, 39.15], [-2.0, -9.98, 39.12], [-2.0, -13.83, 39.13], [1.03, -3.59, 38.18], [-1.25, -3.59, 38.14], [5.35, -7.75, 38.06], [-5.32, -7.75, 37.9], [-2.02, -11.91, 35.99], [2.04, -3.59, 35.83], [-4.55, -7.75, 35.75], [-2.28, -7.75, 35.71], [-5.3, -9.67, 34.76], [1.31, -5.82, 34.77], [5.36, -9.85, 34.73], [-1.24, -5.65, 34.74], [-4.48, -9.85, 32.38], [2.07, -5.65, 32.34], [-1.95, -9.95, 32.29], [-1.99, -13.82, 32.3], [1.03, -3.56, 31.38], [-1.25, -3.66, 31.27], [5.64, -7.75, 31.51], [-5.08, -7.73, 31.16], [-2.07, -11.82, 29.17], [2.05, -2.92, 29.1], [-4.76, -7.61, 28.89], [-2.4, -7.98, 28.44], [-5.68, -9.4, 27.9], [1.75, -5.67, 28.55], [4.97, -10.02, 27.72], [-0.69, -6.09, 28.18]], "largest_force_eV_per_A": 0.051}, "run_times": ["structure search with the learned potential PET-MAD and D3 (218 atoms): 372 s on 16 vCPUs (AMD EPYC).", "r²SCAN+rVV10 potentials and edges of a bulk crystal in our DFT code, 2 runs (5 to 16 atoms): 5 to 10 s each on 16 vCPUs (AMD EPYC).", "HSE06 band edges of a bulk crystal in our DFT code, 2 runs (5 to 16 atoms): 12 to 14 s each on 16 vCPUs (AMD EPYC).", "r²SCAN+rVV10 relaxation of a slab in our DFT code, 3 runs (90 to 218 atoms): 66 to 472 s each on 16 vCPUs (AMD EPYC, Intel Xeon).", "r²SCAN+rVV10 single point of a slab in our DFT code, 3 runs (90 to 218 atoms): 52 to 258 s each on 16 vCPUs (AMD EPYC, Intel Xeon)."]}